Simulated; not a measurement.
{"material": "P-3m1 PtS₂(0001) on P6₃/mmc WS₂(0001)", "family": "junctions of semiconductors and insulators", "design": {"substrate": "WS2", "film": "PtS2", "fit": 1}, "method": "One abrupt interface between two stoichiometric slabs in vacuum, at 0 K, with the film strained to the substrate. Indices are on the axes of each space group's standard setting. Each crystal was relaxed beforehand in r²SCAN+rVV10 in VASP. The learned potential PET-MAD ranked its faces and endings, and with D3 chose the arrangement, and but for magnetic metals and some other magnets set the film's thinning and inner displacements and each slab's far face, which DFT holds as they are. r²SCAN+rVV10 in our DFT code (PAW, 480 eV, dipole correction) relaxed up to 6 Å on each side of the interface, and the same atoms of each slab alone, for up to three pairs of endings. The values are those of the pair with the highest work of separation less the cost of its two cuts, which is the potential's less what the bare slabs gain in DFT. Band edges are those of the unstrained bulk crystals in HSE06, plus any spin–orbit shift from r²SCAN in VASP, lined up by the atoms' potentials in each slab's middle, and followed to the interface along any field there.", "check_against_measurements": {"summary": "The valence offsets were compared with published measurements on 103 pairs, whatever face was measured, and the conduction offsets on 40, many of them derived from measured gaps. They were 0.91 and 0.93 eV off (root mean square). Half of the valence offsets were within 0.38 eV, but 19 missed by over 1 eV, and the worst by 3.9 eV. Sorted afterwards, those with a face that is said to be made neutral by a partly filled plane, or with a warning of a field, did no better than predicting no change, and those with a gap of over 6 eV were about 1.2 eV off. The work and the dipole are unchecked. About a fifth of the library was added after this comparison: most of its magnets, ordered alloys and semimetals, every crystal of over 24 atoms, and those with Pr, Nd or a noble gas.", "properties": {"valence offset": {"bar": "missed, with a mean error in a change of 0.92 eV, against a bar of 0.35 and 1.76 for predicting no change", "least_change_taken_as_resolved": "0.95 eV"}, "conduction offset": {"bar": "missed, with a mean error in a change of 0.70 eV, against a bar of 0.35 and 1.42 for predicting no change", "least_change_taken_as_resolved": "0.95 eV"}}}, "warnings": ["Nothing tests how far the two crystals would react in time, or whether this interface could be grown. Other faces, endings or oxygen contents can give very different values."], "substrate": {"formula": "WS2", "space_group": "P6_3/mmc", "lattice_lengths_A": [3.167, 3.167, 12.419], "face": "(0001)", "cells_in_the_ending": 1, "outer_planes_before_relaxing": "S, W at 1.6 Å", "on_the_relaxed_bare_face": "each element's outermost atom lies at a depth of 0.0 Å for S and 1.6 Å for W", "hse06_gap_eV": 1.5, "r2scan_rvv10_gap_without_spin_orbit_coupling_eV": 1.11, "spin_orbit_coupling_included": true, "bare_ionisation_energy_eV": 5.46, "bare_electron_affinity_eV": 3.95}, "film": {"formula": "PtS2", "space_group": "P-3m1", "lattice_lengths_A": [3.556, 3.556, 5.094], "face": "(0001)", "cells_in_the_ending": 1, "outer_planes_before_relaxing": "S, Pt at 1.2 Å, S at 2.5 Å", "on_the_relaxed_bare_face": "each element's outermost atom lies at a depth of 0.0 Å for S and 1.2 Å for Pt", "note": "The lattice lengths are the unstrained crystal's, and the bare levels the strained film's.", "hse06_gap_eV": 1.2, "r2scan_rvv10_gap_without_spin_orbit_coupling_eV": 0.73, "spin_orbit_coupling_included": true, "bare_ionisation_energy_eV": 6.02, "bare_electron_affinity_eV": 4.82}, "fit": "3 cells of PtS₂(0001) on 4 of WS₂(0001), with [01-10] along [11-20], in 34.8 Å² and 93 atoms; the film is strained by +2.9% and +2.9% in the plane and −4.6% along its normal", "values": {"valence_offset_eV": -0.48, "conduction_offset_eV": -0.78, "work_of_separation_J_per_m2": 0.3, "shortest_distance_across_A": 3.36, "interface_dipole_eV": 0.09, "alignment": "staggered (type II), with the lower conduction edge in PtS₂ and the higher valence edge in WS₂"}, "standard_errors": {}, "definitions": {"valence_offset_eV": "The film's valence edge less the substrate's.", "conduction_offset_eV": "The film's conduction edge less the substrate's.", "work_of_separation_J_per_m2": "The energy to part the interface into two relaxed slabs, with the film still strained.", "shortest_distance_across_A": "The shortest distance between an atom of the substrate and one of the film.", "interface_dipole_eV": "How far joining raises the film's levels against the substrate's, from where a common vacuum level puts them."}, "search": ["the learned potential PET-MAD, with D3's dispersion, relaxed 32 placings, and has a work of separation of 0.36 J/m² for this one", "WS₂ ends, before relaxing and in one cell of its face, in S, W at 1.6 Å", "PtS₂ ends, before relaxing and in one cell of its face, in S, Pt at 1.2 Å, S at 2.5 Å"], "other_endings": [], "bonding": "shortest distance across 3.36 Å (S–S, the film's atom first); contacts within 1.17 times their covalent radii and 0.7 Å of both atoms' shortest: none", "structure": {"cell_A": [[6.335, 0.0, 0.0], [-3.167, 5.486, 0.0], [0.0, 0.0, 60.48]], "symbols": "S W S S W S S W S S W S S W S S W S S W S S W S S W S S W S S W S S W S S W S S W S S W S S W S S Pt S S Pt S S Pt S S Pt S S Pt S S Pt S S Pt S S Pt S S Pt S S Pt S S Pt S S Pt S S Pt S S Pt S S Pt S", "substrate_atoms": 48, "positions_from_the_learned_potential_A": [[1.58, 0.91, 6.92], [-0.0, 1.83, 8.48], [1.58, 0.91, 10.04], [-0.0, 1.83, 13.1], [1.58, 0.91, 14.66], [-0.0, 1.83, 16.22], [1.58, 0.91, 19.3], [-0.0, 1.83, 20.87], [1.58, 0.91, 22.43], [0.0, 1.82, 25.48], [1.59, 0.91, 27.04], [-0.01, 1.82, 28.61], [0.0, 3.66, 6.92], [-1.58, 4.57, 8.48], [0.0, 3.66, 10.04], [-1.58, 4.57, 13.1], [-0.0, 3.66, 14.66], [-1.58, 4.57, 16.22], [-0.0, 3.66, 19.3], [-1.58, 4.57, 20.87], [-0.0, 3.66, 22.43], [-1.58, 4.57, 25.48], [0.01, 3.65, 27.04], [-1.57, 4.57, 28.61], [4.75, 0.91, 6.92], [3.17, 1.83, 8.48], [4.75, 0.91, 10.04], [3.17, 1.83, 13.1], [4.75, 0.91, 14.66], [3.17, 1.83, 16.22], [4.75, 0.91, 19.3], [3.17, 1.83, 20.87], [4.75, 0.91, 22.43], [3.17, 1.83, 25.48], [4.75, 0.91, 27.05], [3.16, 1.84, 28.61], [3.17, 3.66, 6.92], [1.58, 4.57, 8.48], [3.17, 3.66, 10.04], [1.58, 4.57, 13.1], [3.17, 3.66, 14.66], [1.58, 4.57, 16.22], [3.17, 3.66, 19.3], [1.58, 4.57, 20.87], [3.17, 3.66, 22.43], [1.59, 4.57, 25.48], [3.17, 3.66, 27.05], [1.59, 4.57, 28.62], [2.67, 2.66, 53.56], [4.78, 2.66, 52.38], [3.72, 0.83, 51.22], [2.67, 2.67, 48.67], [4.78, 2.67, 47.5], [3.73, 0.84, 46.33], [2.67, 2.67, 43.81], [4.78, 2.67, 42.64], [3.73, 0.84, 41.47], [2.67, 2.67, 38.95], [4.78, 2.67, 37.78], [3.73, 0.84, 36.61], [2.68, 2.66, 34.06], [4.78, 2.67, 32.88], [3.74, 0.82, 31.72], [-0.5, 4.49, 53.56], [1.61, 4.49, 52.38], [0.55, 2.66, 51.22], [-0.5, 4.5, 48.67], [1.61, 4.5, 47.5], [0.56, 2.67, 46.33], [-0.5, 4.5, 43.81], [1.61, 4.5, 42.64], [0.56, 2.67, 41.47], [-0.5, 4.5, 38.95], [1.61, 4.5, 37.78], [0.56, 2.67, 36.61], [-0.51, 4.5, 34.06], [1.62, 4.5, 32.92], [0.58, 2.69, 31.73], [5.83, 0.83, 53.56], [1.61, 0.83, 52.38], [3.72, 4.49, 51.22], [5.84, 0.84, 48.67], [1.61, 0.84, 47.5], [3.73, 4.5, 46.33], [5.84, 0.84, 43.81], [1.61, 0.84, 42.64], [3.73, 4.5, 41.47], [5.84, 0.84, 38.95], [1.61, 0.84, 37.78], [3.73, 4.5, 36.61], [-0.49, 0.85, 34.06], [1.62, 0.84, 32.89], [3.7, 4.5, 31.73]], "relaxed_positions_A": [[1.58, 0.91, 6.92], [-0.0, 1.83, 8.48], [1.58, 0.91, 10.04], [0.0, 1.83, 13.1], [1.58, 0.91, 14.66], [0.0, 1.83, 16.22], [1.58, 0.91, 19.3], [0.0, 1.83, 20.87], [1.58, 0.91, 22.43], [-0.0, 1.82, 25.47], [1.59, 0.91, 27.04], [-0.01, 1.82, 28.6], [0.0, 3.66, 6.92], [-1.58, 4.57, 8.48], [0.0, 3.66, 10.04], [-1.58, 4.57, 13.1], [0.0, 3.66, 14.66], [-1.58, 4.57, 16.22], [0.0, 3.66, 19.3], [-1.58, 4.57, 20.87], [0.0, 3.66, 22.43], [-1.58, 4.57, 25.47], [0.01, 3.65, 27.04], [-1.57, 4.57, 28.6], [4.75, 0.91, 6.92], [3.17, 1.83, 8.48], [4.75, 0.91, 10.04], [3.17, 1.83, 13.1], [4.75, 0.91, 14.66], [3.17, 1.83, 16.22], [4.75, 0.91, 19.3], [3.17, 1.83, 20.87], [4.75, 0.91, 22.43], [3.17, 1.83, 25.47], [4.75, 0.91, 27.04], [3.16, 1.84, 28.6], [3.17, 3.66, 6.92], [1.58, 4.57, 8.48], [3.17, 3.66, 10.04], [1.58, 4.57, 13.1], [3.17, 3.66, 14.66], [1.58, 4.57, 16.22], [3.17, 3.66, 19.3], [1.58, 4.57, 20.87], [3.17, 3.66, 22.43], [1.59, 4.57, 25.48], [3.17, 3.66, 27.04], [1.59, 4.57, 28.61], [2.67, 2.66, 53.58], [4.78, 2.66, 52.4], [3.72, 0.83, 51.24], [2.67, 2.67, 48.69], [4.78, 2.67, 47.52], [3.73, 0.84, 46.35], [2.67, 2.67, 43.82], [4.78, 2.67, 42.66], [3.73, 0.84, 41.49], [2.67, 2.67, 38.96], [4.78, 2.67, 37.8], [3.73, 0.84, 36.63], [2.68, 2.66, 34.12], [4.78, 2.67, 32.95], [3.74, 0.82, 31.78], [-0.5, 4.49, 53.58], [1.61, 4.49, 52.4], [0.56, 2.66, 51.24], [-0.5, 4.5, 48.69], [1.61, 4.5, 47.52], [0.56, 2.67, 46.35], [-0.5, 4.5, 43.82], [1.61, 4.5, 42.66], [0.56, 2.67, 41.49], [-0.5, 4.5, 38.96], [1.61, 4.5, 37.8], [0.56, 2.67, 36.63], [-0.51, 4.5, 34.12], [1.62, 4.5, 32.98], [0.57, 2.69, 31.78], [5.83, 0.83, 53.58], [1.61, 0.83, 52.4], [3.72, 4.49, 51.24], [5.84, 0.84, 48.69], [1.61, 0.84, 47.52], [3.73, 4.5, 46.35], [5.84, 0.84, 43.82], [1.61, 0.84, 42.66], [3.73, 4.5, 41.49], [5.84, 0.84, 38.96], [1.61, 0.84, 37.8], [3.73, 4.5, 36.63], [-0.49, 0.85, 34.12], [1.62, 0.84, 32.95], [3.71, 4.5, 31.78]], "largest_force_eV_per_A": 0.033}, "run_times": ["structure search with the learned potential PET-MAD and D3 (93 atoms): 140 s on 16 vCPUs (AMD EPYC).", "r²SCAN+rVV10 potentials and edges of a bulk crystal in our DFT code, 2 runs (3 to 6 atoms): 4 to 7 s each on 16 vCPUs (AMD EPYC).", "HSE06 band edges of a bulk crystal in our DFT code, 2 runs (3 to 6 atoms): 6 to 10 s each on 16 vCPUs (AMD EPYC, Intel Xeon).", "r²SCAN+rVV10 relaxation of a slab in our DFT code, 3 runs (45 to 93 atoms): 26 to 196 s each on 16 vCPUs (AMD EPYC).", "r²SCAN+rVV10 single point of a slab in our DFT code, 3 runs (45 to 93 atoms): 15 to 240 s each on 16 vCPUs (AMD EPYC, Intel Xeon)."]}